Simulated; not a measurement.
{"material": "Pm-3m ScPt(111) on P-3m1 CaMg₂Sb₂(0001)", "family": "metals on semiconductors and insulators", "design": {"substrate": "CaMg2Sb2", "film": "ScPt", "fit": 1}, "method": "One abrupt interface between two stoichiometric slabs in vacuum, at 0 K, with the film strained to the substrate. Indices are on the axes of each space group's standard setting. Each crystal was relaxed beforehand in r²SCAN+rVV10 in VASP. The learned potential PET-MAD ranked its faces and endings, and with D3 chose the arrangement, and but for magnetic metals and some other magnets set the film's thinning and inner displacements and each slab's far face, which DFT holds as they are. r²SCAN+rVV10 in our DFT code (PAW, 480 eV, dipole correction) relaxed up to 6 Å on each side of the interface, and the same atoms of each slab alone, for up to three pairs of endings. The values are those of the pair with the highest work of separation less the cost of its two cuts, which is the potential's less what the bare slabs gain in DFT. Band edges are those of the unstrained bulk crystals in HSE06, plus any spin–orbit shift from r²SCAN in VASP, lined up by the atoms' potentials in each slab's middle, and followed to the interface along any field there.", "check_against_measurements": {"summary": "The barriers were compared with published measurements on 249 pairs, whatever face was measured and with a pair's two barriers related by its measured gap, and were 0.45 eV off for electrons and 0.53 for holes (root mean square), with the largest misses on wide gaps. Their differences between two substrates under one metal beat predicting none, though for electrons only narrowly without the gaps of over 5 eV, but those between two metals on one substrate didn't: they were 0.44 eV off against 0.38, though 70% of those measured at 0.2 eV or more had the right sign. The works were compared with those of 62 pairs, mostly from liquid drops on ceramics or glass and then raised by 28% (the median by which the solid metals' calculated surface energies exceed their liquids' measured surface tensions), and were 0.76 J/m² too high on average, most of all on nitrides, SiC and diamond, and their differences were worse than predicting none (1.04 against 0.54 J/m²). The dipole is unchecked. Where two metals' barriers were calculated to differ by 0.65 eV or more, the measured difference was typically a third of that, so a ranking of metals is the calculation's, and may not hold in real contacts. The 25 electron barriers that were calculated at 0.6 eV or less, with 1.5 eV or more for holes, were 0.5 eV too low on average. About a fifth of the library was added after this comparison: most of its magnets, ordered alloys and semimetals, every crystal of over 24 atoms, and those with Pr, Nd or a noble gas. Eleven electron barriers with those metals, seven of them Cr's, were then 0.77 eV off, or 0.43 without Cr on BN, which was 2.2 eV too low. Three more were stopped unfinished.", "properties": {"electron barrier": {"bar": "missed, with an error in a change of substrate of 0.63 eV, against a bar of 0.40 and 1.31 for predicting no change", "least_change_taken_as_resolved": "0.65 eV"}, "hole barrier": {"bar": "missed, with an error in a change of substrate of 0.80 eV, against a bar of 0.40 and 1.71 for predicting no change", "least_change_taken_as_resolved": "0.8 eV"}}, "failed": {"a barrier's change between two metals on one substrate": "an error of 0.44 eV, against a bar of 0.40 and 0.38 for predicting no change", "work of separation": "an error in a change of 1.04 J/m², against a bar of 0.45 and 0.54 for predicting no change"}}, "known_limit": "Against measurements of liquid metals on crystals with a gap, this method's works of separation did worse than predicting no change. They are those of ideal, clean faces, and can be many times the measured ones, above all on diamond, SiC and nitrides.", "warnings": ["Nothing tests how far the two crystals would react in time, or whether this interface could be grown. Other faces, endings or oxygen contents can give very different values."], "caution": "Some of these results are doubtful; see the notes after them.", "substrate": {"formula": "CaMg2Sb2", "space_group": "P-3m1", "lattice_lengths_A": [4.652, 4.652, 7.538], "face": "(0001)", "cells_in_the_ending": 1, "outer_planes_before_relaxing": "Mg, Sb at 0.9 Å, Ca at 2.8 Å", "on_the_relaxed_bare_face": "each element's outermost atom lies at a depth of 0.0 Å for Mg, 0.6 Å for Sb and 2.6 Å for Ca", "hse06_gap_eV": 1.17, "r2scan_rvv10_gap_without_spin_orbit_coupling_eV": 1.15, "spin_orbit_coupling_included": true, "bare_ionisation_energy_eV": 3.88, "bare_electron_affinity_eV": 2.7}, "film": {"formula": "ScPt", "space_group": "Pm-3m", "lattice_lengths_A": [3.282, 3.282, 3.282], "face": "(111)", "cells_in_the_ending": 1, "outer_planes_before_relaxing": "Pt, Sc at 0.9 Å, Pt at 1.9 Å, Sc at 2.8 Å", "on_the_relaxed_bare_face": "each element's outermost atom lies at a depth of 0.0 Å for Pt and 0.5 Å for Sc", "note": "The lattice lengths are the unstrained crystal's, and the bare levels the strained film's.", "bare_work_function_eV": 4.34}, "fit": "1 cell of ScPt(111) on 1 of CaMg₂Sb₂(0001), with [1-10] along [11-20], in 18.7 Å² and 29 atoms; the film is strained by +0.2% and +0.2% in the plane and +0.0% along its normal", "values": {"electron_barrier_eV": 1.14, "hole_barrier_eV": 0.04, "work_of_separation_J_per_m2": 1.99, "shortest_distance_across_A": 2.83, "interface_dipole_eV": 0.5}, "standard_errors": {"work_of_separation_J_per_m2": 0.02, "electron_barrier_eV": 0.23, "hole_barrier_eV": 0.23, "interface_dipole_eV": 0.71, "shortest_distance_across_A": 0.03}, "definitions": {"electron_barrier_eV": "The substrate's conduction edge less the Fermi level.", "hole_barrier_eV": "The Fermi level less the substrate's valence edge.", "work_of_separation_J_per_m2": "The energy to part the interface into two relaxed slabs, with the film still strained.", "shortest_distance_across_A": "The shortest distance between an atom of the substrate and one of the film.", "interface_dipole_eV": "How far joining raises the film's levels against the substrate's, from where a common vacuum level puts them.", "standard_errors": "Rough allowances for tied endings, a field in a slab, charge in r²SCAN's bands or a semimetal's gap on the k-mesh. They aren't statistical, and leave out the method's own error."}, "search": ["the learned potential PET-MAD, with D3's dispersion, relaxed 32 placings of 2 pairs of endings, and has a work of separation of 2.13 J/m² for this one", "CaMg₂Sb₂ ends, before relaxing and in one cell of its face, in Mg, Sb at 0.9 Å, Ca at 2.8 Å", "ScPt ends, before relaxing and in one cell of its face, in Pt, Sc at 0.9 Å, Pt at 1.9 Å, Sc at 2.8 Å"], "other_endings": ["in the same DFT with ScPt ending in Sc, Pt at 0.9 Å, Sc at 1.9 Å, Pt at 2.8 Å, which ranks 0.04 J/m² behind: electron barrier 0.92 eV, hole barrier 0.26 eV, dipole −0.86 eV and work of separation 1.95 J/m², with a bare work function of 2.76 eV for ScPt and Pt–Mg nearest across (its joined cell's furthest atom, of Mg, moved 0.11 Å)", "another pair of endings ties with the first, in this ranking or in the potential's alone, so its values could have come first"], "bonding": "shortest distance across 2.83 Å (Pt–Mg, the film's atom first); contacts within 1.17 times their covalent radii and 0.7 Å of both atoms' shortest: Pt–Mg 21.3 per nm² at 2.83–2.97 Å, Sc–Sb 5.3 per nm² at 3.01 Å, Sc–Mg 16.0 per nm² at 3.27–3.28 Å", "structure": {"cell_A": [[4.652, 0.0, 0.0], [-2.326, 4.029, 0.0], [0.0, 0.0, 48.0]], "symbols": "Mg Sb Ca Sb Mg Mg Sb Ca Sb Mg Mg Sb Ca Sb Mg Sc Pt Sc Pt Sc Pt Sc Pt Sc Pt Sc Pt Sc Pt", "substrate_atoms": 15, "positions_from_the_learned_potential_A": [[2.32, 1.35, 7.23], [-0.0, 2.69, 7.83], [0.0, 0.0, 9.78], [2.33, 1.34, 11.61], [0.0, 2.69, 12.54], [2.33, 1.34, 14.51], [0.0, 2.69, 15.44], [0.0, 0.0, 17.29], [2.33, 1.34, 19.15], [0.0, 2.69, 20.07], [2.33, 1.34, 22.05], [-0.0, 2.69, 22.97], [2.33, 4.03, 24.82], [2.33, 1.34, 26.61], [-0.0, 2.68, 27.75], [2.33, 1.33, 40.77], [2.33, 4.02, 39.86], [0.01, 2.68, 39.03], [2.33, 1.33, 38.09], [-2.32, 4.02, 37.11], [0.0, 2.68, 36.22], [2.33, 1.34, 35.26], [-2.32, 4.02, 34.32], [0.0, 2.68, 33.39], [2.32, 1.34, 32.43], [2.32, 4.02, 31.54], [-0.01, 2.68, 30.59], [2.32, 1.34, 29.55], [2.32, 4.02, 28.99]], "relaxed_positions_A": [[2.32, 1.35, 7.23], [-0.0, 2.69, 7.83], [0.0, 0.0, 9.78], [2.33, 1.34, 11.61], [0.0, 2.69, 12.54], [2.33, 1.34, 14.51], [0.0, 2.69, 15.44], [0.0, 0.0, 17.29], [2.33, 1.34, 19.15], [0.0, 2.69, 20.07], [2.33, 1.34, 22.05], [-0.0, 2.69, 22.97], [2.32, 4.03, 24.81], [2.32, 1.34, 26.62], [0.0, 2.68, 27.75], [2.34, 1.33, 40.84], [2.34, 4.01, 39.93], [0.01, 2.67, 39.1], [2.34, 1.33, 38.16], [-2.31, 4.01, 37.18], [0.01, 2.67, 36.3], [2.34, 1.33, 35.34], [-2.32, 4.02, 34.39], [0.0, 2.68, 33.43], [2.33, 1.34, 32.53], [2.33, 4.02, 31.57], [0.0, 2.68, 30.58], [2.33, 1.33, 29.63], [2.33, 4.02, 29.01]], "largest_force_eV_per_A": 0.009}, "notes_on_the_results": {"warnings": ["The Fermi level has reached r²SCAN's own valence band, whose carriers hold it back, so the barriers are less sure. The edges are read just behind the relaxed atoms."]}, "run_times": ["structure search with the learned potential PET-MAD and D3 (29 atoms): 67 s on 16 vCPUs (AMD EPYC).", "r²SCAN+rVV10 potentials and edges of a bulk crystal in our DFT code (5 atoms): 6 s on 16 vCPUs (Intel Xeon).", "HSE06 band edges of a bulk crystal in our DFT code (5 atoms): 7 s on 16 vCPUs (AMD EPYC).", "r²SCAN+rVV10 relaxation of a slab in our DFT code, 5 runs (14 to 29 atoms): 28 to 93 s each on 16 vCPUs (Intel Xeon).", "r²SCAN+rVV10 single point of a slab in our DFT code, 5 runs (14 to 29 atoms): 25 to 97 s each on 16 vCPUs (Intel Xeon)."]}